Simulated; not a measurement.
{"property": "nucleation of a metal on a surface: a small cluster, flat against heaped", "metal": "Nb", "atoms": 3, "substrate": "bare ZrN(100)", "series": ["Nb clusters on bare ZrN(100), by the number of atoms", "Clusters of 3 atoms on bare ZrN(100), by the metal", "Clusters of 3 Nb atoms, by the substrate"], "slab": "The slab was cut from the bulk crystal, with 4 atomic layers. The lowest 2 are held at the bulk's places. Its cell has 104 atoms. ", "method": "Plane-wave PAW DFT, with a dipole correction, a 3×3 k-mesh and 0.15 eV of Gaussian smearing, from which the energies are extrapolated to none. r²SCAN+rVV10 (cutoff 510 eV) chose the structures. RPBE (510 eV) and PBEsol (510 eV) relaxed those again wherever they give a value, with no wider search. All are on r²SCAN+rVV10's lattice. In the DFT code each final energy had a search for lower electronic states with collinear spins, which doesn't try every magnetic order. There is no spin–orbit, zero-point or thermal term, and no vibrations were calculated. The free atom is in each method's lowest state, which needn't be the real atom's.", "search": "The learned potentials PET-MAD-S v1.6.0 and PET-OMat-S v1.0.0 (with D3) and a third one relaxed 370 random, grown and altered starts, and any that split or came within 4.3 Å of its periodic image was dropped. r²SCAN+rVV10 at 450 eV on a 2×2 k-mesh shifted off Γ began to relax 7 of their low structures, and went on with 1, of which 1 had the full settings. A potential also chose some of the relaxations' steps, but every structure here ends on DFT's own forces (at most 0.06 eV/Å, or 0.08 in the other relaxed methods).", "definitions": "A cluster is heaped if an atom sits on top of others, or stands over 1.2 Å above one and clearly further from the slab, so an upright one counts. Any other is called flat, and can be tilted, puckered or even three-dimensional. Either may be a saddle. One under which a bond of the slab has parted counts apart, as reacted. Reactions, alloying and defects weren't searched for. But for their difference, the energies are of the lower of flat and heaped, and a positive binding is a gain.", "known_errors": "This method missed our own marks against measurements. In r²SCAN+rVV10, dimers' binding on metals had a median error of 47% (0.09 eV; always guessing the measured median gives 34%), too strong in 6 of 14, with the right sign in 10 of 11 changes over 0.1 eV. Lone atoms' binding, nearly all on metals, had a median error of 26% (0.53 eV; always guessing the measured median gives 15%), too strong in 21 of 26, with the right sign in 48 of 62 changes over 0.1 eV. Whether the flat cluster of six is the lower gave the observed wetting in 50 of 59 pairs, and wrongly said 'wets' in 9 and 'does not wet' in 0, while guessing that metals alone are wetted gets 50. No nitride, silica or passivated face was among these. A search of twice the effort from another seed, on 25 random pairs of this sort, ended over 0.1 eV lower for 8 of 129 structures and as much higher for 1 (by at most 1.2 eV, or 11% of that one's binding against free atoms). It found 6 forms that the first hadn't, and missed 3. With a denser mesh (and a metal one layer thicker) or a wider sheet, the binding per atom of 12 clusters of four against free atoms moved by at most 0.09 eV (2%). Heaped less flat moved by at most 0.11 eV (10% of its mean size), but for one case whose new search missed the lowest heap, by 2.0 eV.", "doubts": ["Some of these results are doubtful; see the notes after them."], "energies_eV": {"binding per atom, against lone adatoms": {"r²SCAN+rVV10": 1.09, "RPBE": 1.11, "PBEsol": 1.24}, "binding of the last atom, against a lone adatom": {"r²SCAN+rVV10": 1.36, "RPBE": 1.27, "PBEsol": 1.41}, "energy per atom over the bulk metal": {"r²SCAN+rVV10": 1.8, "RPBE": 1.86, "PBEsol": 1.91}, "binding per atom, against free atoms": {"r²SCAN+rVV10": 4.96, "RPBE": 4.53, "PBEsol": 5.79}}, "agreement_on_the_sign": {"binding per atom, against lone adatoms": "all 3 methods agree"}, "forms_not_found": {"heaped": "The potentials' search gave no heaped structure, so DFT tried none."}, "structures_in_r²SCAN+rVV10": {"surface_cell_ang": [[11.67, 0.0], [0.0, 11.67]], "flat": {"shape": "planar", "raised_atoms": 0, "distances_between_neighbours_ang": [2.55, 2.55], "each_atom's_nearest_in_the_slab_ang": ["N 2.08", "N 2.08", "N 2.08"], "heights_over_the_clean_slab's_highest_atom_but_H_ang": [1.96, 1.96, 1.92], "largest_move_of_a_slab_atom_but_H_ang": 0.18, "bader_charge_e": -0.05, "atoms'_Hirshfeld_moments_muB": [0.9, 0.9, 0.4], "moment_of_the_cell_muB": 2.6, "work_function_eV": 3.14, "binding_within_the_cluster_lifted_off_and_frozen_eV": 5.03, "binding_of_that_frozen_cluster_to_the_slab_eV": 9.86, "distance_to_its_periodic_image_ang": 8.0, "atoms_from_its_middle_ang": ["Nb -1.94 0.20 0.02", "Nb 1.71 0.94 0.01", "Nb 0.23 -1.14 -0.03"], "nearest_slab_atoms_ang": ["N 2.09 1.18 -2.02", "N -2.38 0.28 -2.02", "N 0.30 -1.49 -2.08", "Zr -0.18 0.89 -2.07", "Zr -1.99 -2.03 -1.96", "Zr 2.62 -1.11 -1.96", "Zr -2.87 2.58 -2.00", "Zr 1.65 3.49 -1.99", "Zr 0.76 -3.80 -2.01", "Zr 4.36 1.65 -1.99", "Zr -4.65 -0.17 -2.00"]}}, "lone_adatom": {"binding_against_the_free_atom_eV": {"r²SCAN+rVV10": 3.87, "RPBE": 3.42, "PBEsol": 4.56}, "in_r²SCAN+rVV10": {"each_atom's_nearest_in_the_slab_ang": ["N 1.97"], "heights_over_the_clean_slab's_highest_atom_but_H_ang": [1.82], "largest_move_of_a_slab_atom_but_H_ang": 0.15, "bader_charge_e": -0.22, "atoms'_Hirshfeld_moments_muB": [0.0], "moment_of_the_cell_muB": 0.0, "work_function_eV": 2.49}}, "free_atom's_unpaired_electrons": {"r²SCAN+rVV10": 5.0, "RPBE": 5.0, "PBEsol": 5.0}, "bulk_metal_cohesive_energy_eV": {"r²SCAN+rVV10": 6.76, "RPBE": 6.39, "PBEsol": 7.7}, "clean_slab_in_r²SCAN+rVV10": {"work_function_eV": 2.29}, "other_runs": "Those of the lone adatom, the clean slab and the other references are in this pair's record of two atoms, and each smaller cluster's in its own.", "notes_on_the_results": {"doubts": ["The program questioned the state or energy of the free atom in PBEsol (fractionally_occupied_shell)."]}, "run_times": ["relaxations with a learned potential, and not DFT, 3 runs (107 atoms): 1 to 14 s each on one shared H100.", "search for a cluster's structures on the learned potential PET-MAD-S v1.6.0 (107 atoms): 488 s on 8 vCPUs (AMD EPYC).", "search for a cluster's structures on the learned potential PET-OMat-S v1.0.0 (107 atoms): 306 s on 8 vCPUs (AMD EPYC).", "r²SCAN+rVV10 points of a first look at a cluster, in the DFT code, 3 runs (107 atoms): 11 to 12 s each on one H100.", "r²SCAN+rVV10 points of a first look at a cluster (first steps chosen on PET-MAD-S v1.6.0, corrected to them), in the DFT code, 2 runs (107 atoms): 24 to 26 s each on one H100.", "r²SCAN+rVV10 points of a first look at a cluster (first steps chosen on PET-OMat-S v1.0.0, corrected to them), in the DFT code, 2 runs (107 atoms): 18 to 19 s each on one H100.", "r²SCAN+rVV10 points that relax a cluster, with the search for lower states (first steps chosen on PET-OMat-S v1.0.0, corrected to them), in the DFT code (107 atoms): 186 s on one H100.", "RPBE points that relax a cluster, with the search for lower states (first steps chosen on PET-OMat-S v1.0.0, corrected to them), in the DFT code (107 atoms): 61 s on one H100.", "PBEsol points that relax a cluster, with the search for lower states (first steps chosen on PET-OMat-S v1.0.0, corrected to them), in the DFT code (107 atoms): 59 s on one H100.", "r²SCAN+rVV10 single points of a cluster lifted off its slab, with the search for lower states, in the DFT code (3 atoms): 32 s on one H100."]}